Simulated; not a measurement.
{"formula": "Ra2IBrF2", "space_group": "P4mm", "property": "effective masses", "method": {"name": "r²SCAN+rVV10 without spin–orbit coupling or phonons, as the bare bands' conductivity masses, averaged over each edge's carriers at 300 K", "program": "The DFT code and BoltzTraP2 26.3.1", "known_error": "In our tests against HSE06 with spin–orbit coupling, r²SCAN's mean masses were 8% off for the electrons of 12 semiconductors and 13% off for the holes of nine, which were mostly too light."}, "notes": ["A carrier's mass is the harmonic mean over directions.", "The distance to the next band is the least at one k-point, among the states within 0.1 eV of the edge.", "Spin–orbit coupling on its heavy atoms can change the masses markedly.", "Spin–orbit coupling splits a degenerate valence top, and can make the holes' density-of-states mass lighter.", "The remaining notes are on the crystal's structure and ground state.", "Nearly all the compounds of Ra from which the hull is built are copies of like elements' compounds, so a missing competing phase is likelier than usual.", "The gap of a halide in r²SCAN+rVV10 is typically 25 to 35% too narrow, by our tests.", "With spin–orbit coupling a gap in r²SCAN+rVV10 is usually too narrow, so it needn't be nearer the real one than the gap without."], "values": {"electron_mass_mₑ": 0.48, "electron_masses_by_direction_mₑ": {"in the ab plane": 0.39, "along c": 0.98}, "electron_density_of_states_mass_mₑ": 0.52, "effective_density_of_conduction_states_at_300_K_per_cm3": 9.4e+18, "conduction_bottom_at": "Γ", "distance_to_the_next_conduction_band_eV": 0.17, "hole_mass_mₑ": 2.2, "hole_masses_by_direction_mₑ": {"in the ab plane": 1.5, "along c": 15}, "hole_density_of_states_mass_mₑ": 4.0, "effective_density_of_valence_states_at_300_K_per_cm3": 2e+20, "valence_top_at": "Γ", "distance_to_the_next_valence_band_eV": 0.0}, "structure": {"cell": {"a": 4.715, "c": 7.822}, "sites": [["Ra", "1a", 0, 0, 0], ["Ra", "1b", 0.5, 0.5, 0.3593], ["I", "1a", 0, 0, 0.5402], ["Br", "1b", 0.5, 0.5, 0.852], ["F", "2c", 0.5, 0, 0.183]], "relaxed_in": "r²SCAN+rVV10", "starting_structure": "a guess, made by putting other elements into another crystal's structure, with its cell estimated from like compounds, by learned potentials and a fit to DFT's volumes"}, "ground_state": {"method": "r²SCAN+rVV10", "program": "dft", "energy_above_hull_meV_per_atom": 11, "magnetic_order": "none"}, "notes_on_the_results": {"notes": ["Two bands meet at the valence top, to within 5 meV."]}, "run_times": {"this_property": ["r²SCAN+rVV10 single point with band energies, 5 runs (6 atoms, 75 k-points): from 15 s (bands at 1 k-point) to 69 s (bands at 123 k-points) on 4 vCPUs (Intel Xeon), summing to 3.4 min.", "r²SCAN+rVV10 single point with band energies, 2 runs (6 atoms, 75 k-points, bands at 320 k-points): 11 to 45 s each on 16 vCPUs.", "BoltzTraP2, band interpolation and Boltzmann transport (6 atoms, 5 bands, 281 irreducible k-points): 9 s on 4 vCPUs (Intel Xeon).", "Together these used 29 vCPU-minutes."]}}